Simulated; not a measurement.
{"formula": "Fr3YS3", "space_group": "C2/m", "property": "orbital make-up of the electronic states", "method": {"name": "r²SCAN+rVV10, with Löwdin's projections of the states", "program": "our DFT code", "known_error": "In our tests on 61 crystals, our DFT code and VASP agreed within 0.05 eV on a centre and 1 point on a share nine times in ten, but another choice of orbitals often changes a share by 10 to 60% of itself, and typically moves a centre by 0.1 eV, or by 0.3 for an early metal's d and 0.7 for a metal's p."}, "notes": ["Our DFT code projects the states on free atoms' orbitals, made orthogonal by Löwdin's method, and our own script averages over energy, so counts and shares are approximate.", "A shell's centre is the mean energy of the middle 80% of its filled states, over all its element's atoms, and its marks are the means around their 10% and 90% points. Its count includes its share of the bonds, so a formally empty shell has one too.", "Energies are from the valence-band top, and states are counted down to −17 eV. A shell may have gaps between its marks, so its centre is a mean and needn't be a level. Weight in a distant band can pull a mark far out, and the centre too.", "The shares of the highest filled and the lowest empty state are means over any states that are degenerate with them. Those within 0.3 eV can differ, since a flatter band nearby can outweigh that state.", "The d shell of Y is wide enough to take in part of the neighbours' states, so its weight in the filled states can be too high.", "The values leave out spin–orbit coupling.", "The remaining notes are on the crystal's structure and ground state.", "Nearly all the compounds of Fr from which the hull is built are copies of like elements' compounds, so a missing competing phase is likelier than usual.", "The gap in r²SCAN+rVV10 is typically 20 to 30% too narrow, by our tests."], "caution": "Some of these results are doubtful; see the notes after them.", "structure": {"cell": {"a": 9.57, "b": 14.302, "c": 8.638, "beta": 102.46}, "sites": [["Fr", "4g", 0, 0.1781, 0], ["Fr", "4h", 0, 0.26, 0.5], ["Fr", "4i", 0.3755, 0, 0.1415], ["Y", "4i", 0.1723, 0, 0.6451], ["S", "4i", 0.0976, 0, 0.3319], ["S", "8j", 0.1998, 0.3548, 0.224]], "relaxed_in": "r²SCAN+rVV10", "starting_structure": "a guess, made by putting other elements into another crystal's structure, with its cell estimated from like compounds, by learned potentials and a fit to DFT's volumes"}, "values": {"filled_shells": {"Y 4d": {"electrons_per_atom": 1.9, "centre_eV": null, "lower_mark_eV": null, "upper_mark_eV": -0.5}, "S 3p": {"electrons_per_atom": 5.1, "centre_eV": -0.72, "lower_mark_eV": -1.6, "upper_mark_eV": -0.2}}, "shares_within_0.3_eV_of_the_valence_band_top_percent": {"S 3p": 92, "Y 4d": 2, "the rest": 6}, "shares_within_0.3_eV_of_the_conduction_band_bottom_percent": {"Y 4d": 26, "S 3p": 4, "the rest": 70}, "shares_of_the_highest_filled_state_percent": {"S 3p": 94, "Y 4d": 1, "the rest": 5}, "shares_of_the_lowest_empty_state_percent": {"Y 4d": 14, "S 3p": 1, "the rest": 85}}, "ground_state": {"method": "r²SCAN+rVV10", "program": "our DFT code", "energy_above_hull_meV_per_atom": 59, "magnetic_order": "none"}, "notes_on_the_results": {"notes": ["Part of Y 4d lies far down, among the s bands, which pull its lower mark down to −10.0 eV, and can pull its centre too, which comes out at −1.94 eV, so neither is given as a value.", "The rest of the states lies in shells that aren't named, such as most elements' outer s, or in no orbital, as between the atoms. At the conduction-band bottom it is so large that the named shells are a poor description. Most metals' empty p shells aren't projected on, so their neighbours' counts and shares take in part of that weight."]}, "run_times": {"this_property": ["Our DFT code, r²SCAN+rVV10 single point with density of states (14 atoms, 48 k-points, 7×7×7 k-mesh for the density of states): 28 s on 16 vCPUs (AMD EPYC)."]}}